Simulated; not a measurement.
{"property": "ideal tensile strength", "host": "Mo", "host_structure": "bcc", "load": "tension along [1 0 0]", "guest": "Hf on 1 of 16 Mo sites", "cell": "Mo15Hf", "series": ["The ideal strength of bcc Mo in tension along [1 0 0], with a guest on 1 of 16 Mo sites", "The ideal strength of bcc Mo in tension along [1 0 0], by its share of Hf on Mo sites"], "definition": "The crystal is stretched along [1 0 0], which is z, with its atoms and the other five stresses relaxed. The x axis is along [0 1 0]. The guests form an ordered, neutral superlattice, whether or not so much would dissolve. Its planes of guests can set the peak, so a random solution's strength may be quite different. The ideal strength is the first peak of the true stress against the engineering strain, along a path that keeps the cell's periodicity and the symmetry that the load leaves. It is an upper bound for a crystal with no defects, and real ones usually fail far below it.", "method": "r²SCAN, PBEsol and RPBE each relaxed the crystal and followed its own path, in VASP 6.6.1 (a patched build), in a cell of 16 atoms with 432 k-points and Methfessel–Paxton smearing of 0.2 eV. All values are from plane waves to 600 eV and the PAW datasets Mo_sv_GW and Hf_sv_GW. Stresses were corrected for the basis's Pulay stress. An optimiser of ours relaxed whatever the load's symmetry leaves free, until what was left should change the stress by about 1% or 0.02 GPa, though a point, even the peak, can be some 6% high where the crystal is about to give way. The highest point was then nudged, within that symmetry, and relaxed again more tightly. A fall of under 2% or 0.12 GPa isn't counted as a peak. The peak is the highest calculated point, so its strain can be off by half a step, and its stress can be about 2% low. The runs had no spin, and at the highest stress a start from parallel moments found no lower state. With no load, the cell was also relaxed from a shake, which found nothing over 0.015 eV lower. The pure host's path, on its own usual k-mesh, was tested near its highest stress, and further back if it was unstable there. The test took the phonons by finite displacements (Phonopy), at the 32 wavevectors of a supercell of 32 atoms with 216 k-points, and long waves in every direction from the elastic constants under that stress. It misses instabilities at other wavevectors, and any that has healed by that strain. Wavevectors are in the conventional cell's reciprocal vectors. There is no spin–orbit coupling, zero-point motion or temperature.", "known_errors": "Values of this sort haven't been checked against measurements. In a sample of cases, a finer k-mesh with less smearing moved most peaks by under 1%, but several metals' by up to 7%. Where a curve pauses, the mesh can also decide whether that pause counts as the first peak, and so change the value severalfold. Single points in a second code, our DFT code, on the same structures gave most peak stresses within 2%, and all over 1 GPa within 6%. A metal's first slope is less certain than its peak. In tests of a metal with a guest, the finer mesh moved changes from the pure host of under 20% by up to 2 percentage points, so a smaller change means little.", "peak_stress_GPa": {"r2SCAN": 29.2, "PBEsol": 28.1, "RPBE": 25.2}, "strain_at_the_peak_percent": {"r2SCAN": 12.5, "PBEsol": 12.5, "RPBE": 12.5}, "how_the_path_ends": {"r2SCAN, PBEsol and RPBE": "The stress passes through a smooth peak."}, "earlier_instability": "Whether a distortion that the path forbids sets in earlier wasn't tested. In r²SCAN, in the pure host, no tested phonon or long wave is clearly unstable at a strain of 12.5%, where the stress is 100% of its highest.", "pure_host_peak_stress_on_the_same_k_points_GPa": {"r2SCAN": 31.6, "PBEsol": 30.1, "RPBE": 27.4}, "agreement_on_the_change": "The methods agree on the sign. They span 1.3 percentage points, or 18% of their mean size.", "unstrained_crystal": {"space_group": "Pm-3m (221)", "conventional_cell_to_which_the_indices_refer_as_a_mean_over_the_supercell": {"r2SCAN": {"a_ang": 3.169}, "PBEsol": {"a_ang": 3.147}, "RPBE": {"a_ang": 3.194}}, "volume_that_the_guest_adds_good_to_about_1_r2SCAN_ang3": 4.2, "structure_r2SCAN": {"cell_ang": [[0.0, 6.338, 0.0], [6.338, 0.0, 0.0], [0.0, 0.0, -6.338]], "atoms_ang": ["Mo 1.605 4.733 -4.733", "Mo 4.733 1.605 -4.733", "Mo 0.000 0.000 -3.169", "Mo 1.605 1.605 -1.605", "Mo 3.169 0.000 0.000", "Mo 0.000 3.169 0.000", "Mo 1.605 1.605 -4.733", "Mo 3.169 3.169 -3.169", "Mo 4.733 1.605 -1.605", "Mo 1.605 4.733 -1.605", "Mo 3.169 3.169 0.000", "Mo 4.733 4.733 -4.733", "Mo 0.000 3.169 -3.169", "Mo 3.169 0.000 -3.169", "Mo 4.733 4.733 -1.605", "Hf 0.000 0.000 0.000"]}}, "path_r2SCAN": {"columns": ["strain_percent", "stress_GPa", "energy_meV_per_atom", "volume_change_percent", "strain_along_x_percent", "strain_along_y_percent", "the_Mo–Mo_bond_that_stretches_most_ang"], "rows": ["0.0 | 0.0 | 0.0 | 0.0 | 0.0 | 0.0 | 3.209", "1.0 | 3.7 | 1.8 | 0.5 | -0.3 | -0.3 | 3.244", "2.5 | 8.91 | 11.1 | 1.2 | -0.6 | -0.6 | 3.297", "5.0 | 16.6 | 42.5 | 2.4 | -1.3 | -1.3 | 3.387", "7.5 | 22.9 | 90.2 | 3.6 | -1.8 | -1.8 | 3.479", "10.0 | 27.4 | 150.5 | 4.6 | -2.5 | -2.5 | 3.574", "12.5 | 29.2 | 217.5 | 5.3 | -3.2 | -3.2 | 3.688", "13.4 | 29.2 | 240.5 | 5.5 | -3.5 | -3.5 | 3.733", "15.0 | 29.0 | 284.6 | 5.7 | -4.1 | -4.1 | 3.818", "17.5 | 28.1 | 349.5 | 6.2 | -4.9 | -4.9 | 3.955"]}, "path_PBEsol_strain_percent_and_stress_GPa": "0.0 -0.03; 1.0 3.59; 2.5 8.67; 5.0 16.3; 7.5 22.5; 10.0 26.8; 11.2 27.8; 12.5 28.1; 15.0 27.5", "path_RPBE_strain_percent_and_stress_GPa": "0.0 0.0; 1.0 3.31; 2.5 7.9; 5.0 14.7; 7.5 20.2; 10.0 24.1; 11.2 25.0; 12.5 25.2; 15.0 24.8; 17.5 23.4", "at_the_highest_stress_r2SCAN": {"space_group": "P4/mmm (123)", "stresses_xx_yy_zz_yz_xz_xy_GPa_tension_positive": [0.0, 0.0, 29.2, 0.0, 0.0, 0.0], "bonds_in_the_cell_with_their_lengths_unstrained_and_here_ang": ["4 Mo–Mo: 3.21 to 3.69", "2 Mo–Hf: 3.17 to 3.56", "6 Mo–Mo: 3.17 to 3.56", "4 Mo–Mo: 3.13 to 3.44", "8 Mo–Mo: 2.73 to 2.83", "16 Mo–Mo: 2.76 to 2.85", "8 Mo–Hf: 2.78 to 2.86", "4 more sets", "12 Mo–Mo: 3.17 to 3.07", "4 Mo–Hf: 3.17 to 3.07", "8 Mo–Mo: 3.21 to 3.10"], "structure": {"cell_ang": [[0.0, 6.132, 0.0], [6.132, 0.0, 0.0], [0.0, 0.0, -7.13]], "atoms_ang": ["Mo 1.548 4.584 -5.286", "Mo 4.584 1.548 -5.286", "Mo 0.000 0.000 -3.565", "Mo 1.548 1.548 -1.844", "Mo 3.066 0.000 0.000", "Mo 0.000 3.066 0.000", "Mo 1.548 1.548 -5.286", "Mo 3.066 3.066 -3.565", "Mo 4.584 1.548 -1.844", "Mo 1.548 4.584 -1.844", "Mo 3.066 3.066 0.000", "Mo 4.584 4.584 -5.286", "Mo 0.000 3.066 -3.565", "Mo 3.066 0.000 -3.565", "Mo 4.584 4.584 -1.844", "Hf 0.000 0.000 0.000"]}}, "run_times": ["r²SCAN relaxation of the crystal, in VASP, 2 runs (1 atoms): 29 to 178 s each on 16 vCPUs (AMD EPYC).", "r²SCAN relaxations of the crystal with its guest, in VASP (16 atoms): 2,044 s on 32 vCPUs (AMD EPYC).", "r²SCAN relaxations along the path, in VASP, 4 runs (16 atoms): 835 to 1,777 s each on 32 vCPUs (AMD EPYC, Intel Xeon).", "r²SCAN relaxations along the path, in VASP, 2 runs (1 atoms): 404 to 839 s each on 16 vCPUs (AMD EPYC).", "r²SCAN phonons and stiffness of the unstrained crystal, in VASP (32 atoms): 2,504 s on 32 vCPUs (Intel Xeon).", "r²SCAN phonons and stiffness of the strained crystal, in VASP (32 atoms): 2,670 s on 32 vCPUs (Intel Xeon).", "r²SCAN single point at the peak, and a trial of moments, in VASP (16 atoms): 1,605 s on 32 vCPUs (Intel Xeon).", "PBEsol relaxation of the crystal, in VASP (16 atoms): 450 s on 32 vCPUs (AMD EPYC).", "PBEsol relaxations along the path, in VASP, 3 runs (16 atoms): 1,163 to 1,494 s each on 32 vCPUs (AMD EPYC, Intel Xeon).", "PBEsol relaxation of the crystal, in VASP (1 atoms): 20 s on 16 vCPUs (AMD EPYC).", "PBEsol relaxations along the path, in VASP (1 atoms): 135 s on 16 vCPUs (AMD EPYC).", "RPBE relaxation of the crystal, in VASP (16 atoms): 401 s on 32 vCPUs (AMD EPYC).", "RPBE relaxations along the path, in VASP, 4 runs (16 atoms): 614 to 1,533 s each on 32 vCPUs (AMD EPYC, Intel Xeon).", "RPBE relaxation of the crystal, in VASP (1 atoms): 20 s on 16 vCPUs (AMD EPYC).", "RPBE relaxations along the path, in VASP (1 atoms): 184 s on 16 vCPUs (AMD EPYC)."]}